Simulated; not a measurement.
{"formula": "Sr7CaRh2O12", "space_group": "R32", "property": "effective masses", "method": {"name": "r²SCAN without spin–orbit coupling or phonons, as the bare bands' conductivity masses, averaged over each edge's carriers at 300 K", "program": "The DFT code and BoltzTraP2 26.3.1", "known_error": "We have no test on magnets or on bands as narrow as its electrons', whose masses depend strongly on the functional, and whose real carriers often hop as small polarons."}, "notes": ["A carrier's mass is the harmonic mean over directions.", "The distance to the next band is the least at one k-point, among the states within 0.1 eV of the edge.", "The masses are averaged over magnetic domains.", "A density-of-states mass is that of one band with both spins which would hold as many carriers.", "The moments are held in their order, which a real crystal may have lost at 300 K. Another order, even of nearly the same energy, can halve or double a heavy mass.", "Coordinates of k are in the reciprocal axes of the conventional cell.", "The remaining notes are on the crystal's structure and ground state.", "r²SCAN can choose the wrong magnetic order, or give one to a crystal that really has none."], "caution": "Some of these results are doubtful; see the notes after them.", "structure": {"cell": {"a": 9.723, "c": 11.646}, "sites": [["Sr", "3a", 0, 0, 0], ["Sr", "9d", 0.3672, 0, 0], ["Sr", "9e", 0.635, 0, 0.5], ["Ca", "3b", 0, 0, 0.5], ["Rh", "6c", 0, 0, 0.2536], ["O", "18f", 0.0252, 0.1828, 0.1523], ["O", "18f", 0.025, 0.8445, 0.6436]], "relaxed_in": "r²SCAN", "starting_structure": "a guess, made by putting other elements into another crystal's structure, and relaxing or resizing it with learned potentials"}, "values": {"electron_mass_mₑ": 6.1, "electron_masses_by_direction_mₑ": {"in the ab plane": 5.7, "along c": 7.0}, "electron_density_of_states_mass_mₑ": 5.6, "effective_density_of_conduction_states_at_300_K_per_cm3": 3.4e+20, "conduction_bottom_at": "near k = (0.29, 0, 0.4)", "distance_to_the_next_conduction_band_of_its_spin_eV": 0.0, "distance_to_the_conduction_bottom_of_the_other_spin_eV": 2.29, "hole_mass_mₑ": 2.8, "hole_masses_by_direction_mₑ": {"in the ab plane": 2.7, "along c": 3.1}, "hole_density_of_states_mass_mₑ": 3.7, "effective_density_of_valence_states_at_300_K_per_cm3": 1.8e+20, "valence_top_at": "near k = (0.09, 0.09, 0)", "distance_to_the_next_valence_band_of_its_spin_eV": 0.03, "distance_to_the_valence_top_of_the_other_spin_eV": 0.17}, "ground_state": {"method": "r²SCAN", "program": "dft", "energy_above_hull_meV_per_atom": 2, "magnetic_order": "ferromagnetic"}, "notes_on_the_results": {"notes": ["The conduction band comes within 0.02 eV of its bottom at a point near k = (0.09, 0.09, 0) too.", "HSE06 puts the conduction bottom at Γ, so the electrons' masses may differ from these.", "HSE06 puts the valence top at Γ, so the holes' masses may differ from these.", "The gap of these bands, 0.12 eV, is well under HSE06's, 1.48, but HSE06 can overstate the gaps of such compounds, so either may be the nearer.", "The real crystal may be a metal, without these band edges.", "The remaining notes are on the crystal's structure and ground state.", "A distortion to a lower symmetry strains the crystal by up to 0.8% and shifts atoms by up to 0.04 Å, which is averaged out in the structure that is given.", "Without a U, the gap in r²SCAN of a compound with moments on an open d shell can be several times too narrow.", "The ground state leaves out spin–orbit coupling, which is strong on Rh, and can change or remove the moments, and with them the order and any gap."]}, "run_times": {"this_property": ["r²SCAN single point with band energies, 6 runs (22 atoms, 128 k-points, spin-polarised): from 32 s (bands at 2 k-points) to 2.2 min (bands at 286 k-points) on 16 vCPUs (AMD EPYC), summing to 8.8 min.", "BoltzTraP2, band interpolation and Boltzmann transport (22 atoms, 9 bands, 568 irreducible k-points): 10 s on 4 vCPUs (Intel Xeon).", "Together these used 2.4 vCPU-hours."]}}